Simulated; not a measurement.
{"step": "SiH2CH3* → CH3* + SiH2*", "face": "TiSi(210)", "method": "r²SCAN+rVV10 single points in two plane-wave PAW programs, our DFT code and VASP 6.6.1 (at 600 eV, mostly on its GW or hard potentials, with real-space projectors and from a rough start in RPBE), on a saddle and the minima on its two sides, as rev-vdW-DF2 made them from a learned potential's path. They share the slab of 64 atoms, the k-mesh and the smearing. Both values are without spin, so that they can be compared. rev-vdW-DF2 found no moment at the saddle, though r²SCAN may have a lower, magnetic state. The minima needn't be the lowest states of the reactants and products, and a star marks what is adsorbed. This tests the programs, and says nothing of the functional's own error.", "bonded": {"before": "Si to 1 Si and 2 Ti; H to 1 Ti", "top": "C to 1 Ti; Si to 1 Si and 2 Ti; H to 1 Ti", "after": "C to 1 Ti; Si to 1 Si and 2 Ti; H to 1 Ti"}, "top_above_the_minimum_before_it_eV": {"our DFT code": 1.023, "VASP": 1.025, "difference": "0.002 eV, 0.2% of their mean size"}, "top_above_the_minimum_after_it_eV": {"our DFT code": 0.317, "VASP": 0.325, "difference": "0.008 eV, 2.5% of their mean size"}, "run_times": ["r²SCAN+rVV10 single point on a slab in our DFT code, with a search for lower electronic states, 3 runs (71 atoms): 213 to 325 s each on 16 vCPUs (Intel Xeon)."]}